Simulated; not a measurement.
{"material": "Pbcn W₂C(101) on P-3m1 Pr₂O₂Se(0001)", "family": "metals on semiconductors and insulators", "design": {"substrate": "Pr2O2Se", "film": "W2C", "fit": 1}, "method": "One abrupt interface between two stoichiometric slabs in vacuum, at 0 K, with the film strained to the substrate. Indices are on the axes of each space group's standard setting. Each crystal was relaxed beforehand in r²SCAN+rVV10 in VASP. The learned potential PET-MAD ranked its faces and endings, and with D3 chose the arrangement, and but for magnetic metals and some other magnets set the film's thinning and inner displacements and each slab's far face, which DFT holds as they are. r²SCAN+rVV10 in our DFT code (PAW, 480 eV, dipole correction) relaxed up to 6 Å on each side of the interface, and the same atoms of each slab alone, for up to three pairs of endings. The values are those of the pair with the highest work of separation less the cost of its two cuts, which is the potential's less what the bare slabs gain in DFT. Band edges are those of the unstrained bulk crystals in HSE06, plus any spin–orbit shift from r²SCAN in VASP, lined up by the atoms' potentials in each slab's middle, and followed to the interface along any field there.", "check_against_measurements": {"summary": "The barriers were compared with published measurements on 249 pairs, whatever face was measured and with a pair's two barriers related by its measured gap, and were 0.45 eV off for electrons and 0.53 for holes (root mean square), with the largest misses on wide gaps. Their differences between two substrates under one metal beat predicting none, though for electrons only narrowly without the gaps of over 5 eV, but those between two metals on one substrate didn't: they were 0.44 eV off against 0.38, though 70% of those measured at 0.2 eV or more had the right sign. The works were compared with those of 62 pairs, mostly from liquid drops on ceramics or glass and then raised by 28% (the median by which the solid metals' calculated surface energies exceed their liquids' measured surface tensions), and were 0.76 J/m² too high on average, most of all on nitrides, SiC and diamond, and their differences were worse than predicting none (1.04 against 0.54 J/m²). The dipole is unchecked. Where two metals' barriers were calculated to differ by 0.65 eV or more, the measured difference was typically a third of that, so a ranking of metals is the calculation's, and may not hold in real contacts. The 25 electron barriers that were calculated at 0.6 eV or less, with 1.5 eV or more for holes, were 0.5 eV too low on average. About a fifth of the library was added after this comparison: most of its magnets, ordered alloys and semimetals, every crystal of over 24 atoms, and those with Pr, Nd or a noble gas. Eleven electron barriers with those metals, seven of them Cr's, were then 0.77 eV off, or 0.43 without Cr on BN, which was 2.2 eV too low. Three more were stopped unfinished.", "properties": {"electron barrier": {"bar": "missed, with an error in a change of substrate of 0.63 eV, against a bar of 0.40 and 1.31 for predicting no change", "least_change_taken_as_resolved": "0.65 eV"}, "hole barrier": {"bar": "missed, with an error in a change of substrate of 0.80 eV, against a bar of 0.40 and 1.71 for predicting no change", "least_change_taken_as_resolved": "0.8 eV"}}, "failed": {"a barrier's change between two metals on one substrate": "an error of 0.44 eV, against a bar of 0.40 and 0.38 for predicting no change", "work of separation": "an error in a change of 1.04 J/m², against a bar of 0.45 and 0.54 for predicting no change"}}, "known_limit": "Against measurements of liquid metals on crystals with a gap, this method's works of separation did worse than predicting no change. They are those of ideal, clean faces, and can be many times the measured ones, above all on diamond, SiC and nitrides.", "warnings": ["The 4f electrons of Pr are held in the core, as for a trivalent atom, by pslibrary's PAW files with an added f projector that was set by agreement with VASP.", "In real Pr₂O₂Se, 4f levels can lie inside this gap, which may then be narrower, and neither code has them.", "Nothing tests how far the two crystals would react in time, or whether this interface could be grown. Other faces, endings or oxygen contents can give very different values."], "caution": "Some of these results are doubtful; see the notes after them.", "substrate": {"formula": "Pr2O2Se", "space_group": "P-3m1", "lattice_lengths_A": [4.028, 4.028, 7.082], "face": "(0001)", "cells_in_the_ending": 1, "outer_planes_before_relaxing": "O, Pr at 0.6 Å, Se at 2.7 Å", "on_the_relaxed_bare_face": "each element's outermost atom lies at a depth of 0.0 Å for O, 0.6 Å for Pr and 2.6 Å for Se", "hse06_gap_eV": 3.0, "r2scan_rvv10_gap_without_spin_orbit_coupling_eV": 2.47, "spin_orbit_coupling_included": true, "bare_ionisation_energy_eV": 4.85, "bare_electron_affinity_eV": 1.85}, "film": {"formula": "W2C", "space_group": "Pbcn", "lattice_lengths_A": [4.705, 6.063, 5.194], "face": "(101)", "cells_in_the_ending": 1, "outer_planes_before_relaxing": "W₂, WC₂ at 0.4 Å, W at 0.6 Å, W₂ at 1.8 Å", "on_the_relaxed_bare_face": "each element's outermost atom lies at a depth of 0.0 Å for C and 0.3 Å for W", "note": "The lattice lengths are the unstrained crystal's, and the bare levels the strained film's.", "bare_work_function_eV": 4.55}, "fit": "2 cells of W₂C(101) on 6 of Pr₂O₂Se(0001), with [10-1] along [1-100], in 84.3 Å² and 174 atoms; the film is strained by −0.3% and −0.4% in the plane and +0.5% along its normal", "values": {"electron_barrier_eV": 0.95, "hole_barrier_eV": 2.05, "work_of_separation_J_per_m2": 2.18, "shortest_distance_across_A": 1.98, "interface_dipole_eV": 1.75}, "standard_errors": {}, "definitions": {"electron_barrier_eV": "The substrate's conduction edge less the Fermi level.", "hole_barrier_eV": "The Fermi level less the substrate's valence edge.", "work_of_separation_J_per_m2": "The energy to part the interface into two relaxed slabs, with the film still strained.", "shortest_distance_across_A": "The shortest distance between an atom of the substrate and one of the film.", "interface_dipole_eV": "How far joining raises the film's levels against the substrate's, from where a common vacuum level puts them."}, "search": ["the learned potential PET-MAD, with D3's dispersion, relaxed 48 placings of 3 pairs of endings, and has a work of separation of 2.26 J/m² for this one", "Pr₂O₂Se ends, before relaxing and in one cell of its face, in O, Pr at 0.6 Å, Se at 2.7 Å", "W₂C ends, before relaxing and in one cell of its face, in W₂, WC₂ at 0.4 Å, W at 0.6 Å, W₂ at 1.8 Å", "the potential has no spin, and was given La in place of Pr"], "other_endings": ["in the same DFT with W₂C ending in WC₂, W₂ at 0.5 Å, W₂ at 1.7 Å, WC₂ at 2.1 Å (the cut goes through a plane of W₂C₂, and leaves it partly filled, with WC₂), which ranks 0.25 J/m² behind: electron barrier 1.03 eV, hole barrier 1.98 eV, dipole +1.69 eV and work of separation 2.03 J/m², with a bare work function of 4.57 eV for W₂C and W–O nearest across (its joined cell's furthest atom, of O, moved 1.03 Å)", "in the same DFT with W₂C ending in W, W₂ at 1.2 Å, WC₂ at 1.5 Å, W at 1.7 Å (the cut goes through a plane of W₂, and leaves it partly filled, with W), which ranks 0.36 J/m² behind: electron barrier 1.07 eV, hole barrier 1.93 eV, dipole +1.35 eV and work of separation 1.91 J/m², with a bare work function of 4.27 eV for W₂C and W–O nearest across (its joined cell's furthest atom, of O, moved 0.82 Å)"], "bonding": "shortest distance across 1.98 Å (W–O, the film's atom first); contacts within 1.17 times their covalent radii and 0.7 Å of both atoms' shortest: W–O 8.3 per nm² at 1.98–2.23 Å, C–Pr 4.7 per nm² at 2.63–2.85 Å, W–Pr 1.2 per nm² at 3.22 Å", "structure": {"cell_A": [[0.0, 6.977, 0.0], [-12.085, 0.0, 0.0], [0.0, 0.0, 46.08]], "symbols": "O Pr Se Pr O O Pr Se Pr O O Pr Se Pr O O Pr Se Pr O O Pr Se Pr O O Pr Se Pr O O Pr Se Pr O O Pr Se Pr O O Pr Se Pr O O Pr Se Pr O O Pr Se Pr O O Pr Se Pr O O Pr Se Pr O O Pr Se Pr O O Pr Se Pr O O Pr Se Pr O O Pr Se Pr O O Pr Se Pr O W W C C W W W W C C W W W W C C W W W W C C W W W W C C W W W W C C W W W W C C W W W W C C W W W W C C W W W W C C W W W W C C W W W W C C W W W W C C W W W W C C W W", "substrate_atoms": 90, "positions_from_the_learned_potential_A": [[-8.06, 2.32, 6.85], [-6.05, 1.16, 7.42], [-8.06, 0.0, 9.51], [-8.06, 2.33, 11.6], [-6.04, 1.16, 12.21], [-8.06, 2.33, 13.99], [-6.04, 1.16, 14.61], [-8.06, -0.0, 16.64], [-8.06, 2.33, 18.68], [-6.04, 1.16, 19.3], [-8.06, 2.33, 21.07], [-6.04, 1.16, 21.69], [-8.07, 0.01, 23.75], [-7.87, 2.41, 25.68], [-5.92, 1.13, 26.44], [-10.07, 5.81, 6.85], [-8.06, 4.65, 7.42], [-10.07, 3.49, 9.51], [-10.07, 5.81, 11.6], [-8.06, 4.65, 12.21], [-10.07, 5.81, 13.99], [-8.06, 4.65, 14.61], [-10.07, 3.49, 16.64], [-10.07, 5.81, 18.68], [-8.06, 4.65, 19.3], [-10.07, 5.81, 21.07], [-8.07, 4.65, 21.69], [-10.11, 3.44, 23.83], [-10.16, 5.97, 25.93], [-8.26, 4.73, 26.39], [-4.03, 2.32, 6.85], [-2.02, 1.16, 7.42], [-4.03, 0.0, 9.51], [-4.03, 2.33, 11.6], [-2.01, 1.16, 12.21], [-4.03, 2.33, 13.99], [-2.01, 1.16, 14.61], [-4.03, -0.0, 16.64], [-4.03, 2.33, 18.68], [-2.01, 1.16, 19.3], [-4.03, 2.33, 21.07], [-2.02, 1.16, 21.69], [-4.01, 6.91, 23.82], [-4.06, 2.29, 25.77], [-2.34, 0.95, 26.68], [-6.04, 5.81, 6.85], [-4.03, 4.65, 7.42], [-6.04, 3.49, 9.51], [-6.04, 5.81, 11.6], [-4.03, 4.65, 12.21], [-6.04, 5.81, 13.99], [-4.03, 4.65, 14.61], [-6.04, 3.49, 16.64], [-6.04, 5.81, 18.68], [-4.03, 4.65, 19.3], [-6.04, 5.81, 21.07], [-4.03, 4.66, 21.67], [-5.98, 3.57, 23.74], [-6.12, 5.89, 25.87], [-4.06, 4.54, 26.74], [-0.0, 2.32, 6.85], [-10.07, 1.16, 7.42], [-0.0, 0.0, 9.51], [-0.0, 2.33, 11.6], [-10.07, 1.16, 12.21], [-0.0, 2.33, 13.99], [-10.07, 1.16, 14.61], [0.0, 0.0, 16.64], [-0.0, 2.33, 18.68], [-10.07, 1.16, 19.3], [-0.0, 2.33, 21.07], [-10.07, 1.17, 21.7], [-0.03, 0.02, 23.82], [-0.25, 2.3, 25.83], [-9.01, 0.82, 26.91], [-2.02, 5.81, 6.85], [-0.0, 4.65, 7.42], [-2.02, 3.49, 9.51], [-2.01, 5.81, 11.6], [-0.0, 4.65, 12.21], [-2.01, 5.81, 13.99], [-0.0, 4.65, 14.61], [-2.01, 3.49, 16.64], [-2.01, 5.81, 18.68], [-0.0, 4.65, 19.3], [-2.01, 5.81, 21.07], [-12.08, 4.65, 21.7], [-2.05, 3.51, 23.81], [-1.92, 5.79, 25.94], [-11.96, 4.48, 26.28], [-2.66, 6.0, 39.07], [-11.59, 5.8, 39.0], [-1.0, 0.29, 39.23], [-11.65, 3.79, 39.01], [-11.79, 1.79, 38.56], [-2.48, 1.61, 38.45], [-1.16, 3.87, 37.57], [-4.15, 3.92, 37.44], [-2.61, 5.36, 37.18], [-4.16, 1.87, 37.19], [-4.18, 6.77, 36.94], [-1.09, 6.82, 36.9], [-2.62, 2.0, 35.74], [-11.7, 2.04, 35.7], [-1.14, 3.46, 35.48], [-11.68, 6.93, 35.41], [-11.69, 4.84, 35.18], [-2.63, 4.9, 35.13], [-1.12, 0.08, 33.98], [-4.14, 0.11, 33.95], [-2.62, 1.53, 33.68], [-4.17, 5.02, 33.68], [-4.14, 2.94, 33.41], [-1.12, 2.98, 33.38], [-2.62, 5.15, 32.26], [-11.7, 5.2, 32.17], [-1.15, 6.6, 31.88], [-11.67, 3.1, 31.96], [-11.69, 1.02, 31.65], [-2.64, 1.06, 31.6], [-1.12, 3.23, 30.52], [-4.18, 3.24, 30.46], [-2.62, 4.68, 30.23], [-4.17, 1.2, 30.07], [-4.16, 6.1, 29.97], [-1.14, 6.17, 29.76], [-2.58, 1.4, 28.66], [-11.78, 1.38, 28.9], [-1.08, 2.84, 28.34], [-11.69, 6.47, 28.24], [-11.75, 4.39, 28.34], [-2.75, 4.08, 28.29], [-8.7, 6.0, 39.07], [-5.55, 5.8, 39.0], [-7.05, 0.29, 39.23], [-5.6, 3.79, 39.01], [-5.75, 1.79, 38.56], [-8.52, 1.61, 38.45], [-7.2, 3.87, 37.57], [-10.19, 3.92, 37.44], [-8.65, 5.36, 37.18], [-10.2, 1.87, 37.19], [-10.22, 6.77, 36.94], [-7.13, 6.82, 36.9], [-8.66, 2.0, 35.74], [-5.65, 2.04, 35.7], [-7.19, 3.46, 35.48], [-5.64, 6.93, 35.41], [-5.64, 4.84, 35.18], [-8.67, 4.9, 35.13], [-7.16, 0.08, 33.98], [-10.19, 0.11, 33.95], [-8.66, 1.53, 33.68], [-10.22, 5.02, 33.68], [-10.18, 2.94, 33.41], [-7.16, 2.98, 33.38], [-8.67, 5.14, 32.26], [-5.66, 5.19, 32.2], [-7.18, 6.59, 31.9], [-5.64, 3.09, 31.96], [-5.62, 1.0, 31.66], [-8.65, 1.07, 31.62], [-7.17, 3.18, 30.51], [-10.2, 3.29, 30.45], [-8.64, 4.68, 30.27], [-10.15, 1.21, 30.17], [-10.21, 6.09, 29.88], [-7.17, 6.16, 29.82], [-8.64, 1.36, 28.73], [-5.69, 1.23, 28.59], [-7.12, 2.77, 28.32], [-5.58, 6.18, 28.4], [-5.54, 4.17, 28.38], [-8.55, 4.24, 28.27]], "relaxed_positions_A": [[-8.06, 2.32, 6.85], [-6.05, 1.16, 7.42], [-8.06, 0.0, 9.51], [-8.06, 2.33, 11.6], [-6.04, 1.16, 12.21], [-8.06, 2.33, 13.99], [-6.04, 1.16, 14.61], [-8.06, 0.0, 16.64], [-8.06, 2.33, 18.68], [-6.04, 1.16, 19.3], [-8.06, 2.33, 21.07], [-6.04, 1.16, 21.69], [-8.08, 0.01, 23.67], [-7.85, 2.37, 25.62], [-5.89, 1.13, 26.35], [-10.07, 5.81, 6.85], [-8.06, 4.65, 7.42], [-10.07, 3.49, 9.51], [-10.07, 5.81, 11.6], [-8.06, 4.65, 12.21], [-10.07, 5.81, 13.99], [-8.06, 4.65, 14.61], [-10.07, 3.49, 16.64], [-10.07, 5.81, 18.68], [-8.06, 4.65, 19.3], [-10.07, 5.81, 21.07], [-8.07, 4.65, 21.69], [-10.1, 3.44, 23.78], [-10.12, 5.98, 25.85], [-8.27, 4.67, 26.28], [-4.03, 2.32, 6.85], [-2.02, 1.16, 7.42], [-4.03, 0.0, 9.51], [-4.03, 2.33, 11.6], [-2.01, 1.16, 12.21], [-4.03, 2.33, 13.99], [-2.01, 1.16, 14.61], [-4.03, 0.0, 16.64], [-4.03, 2.33, 18.68], [-2.01, 1.16, 19.3], [-4.03, 2.33, 21.07], [-2.03, 1.16, 21.69], [-4.03, 6.92, 23.75], [-4.03, 2.3, 25.72], [-2.28, 0.95, 26.56], [-6.04, 5.81, 6.85], [-4.03, 4.65, 7.42], [-6.04, 3.49, 9.51], [-6.04, 5.81, 11.6], [-4.03, 4.65, 12.21], [-6.04, 5.81, 13.99], [-4.03, 4.65, 14.61], [-6.04, 3.49, 16.64], [-6.04, 5.81, 18.68], [-4.03, 4.65, 19.3], [-6.04, 5.81, 21.07], [-4.03, 4.66, 21.68], [-5.98, 3.56, 23.69], [-6.18, 5.9, 25.81], [-4.08, 4.54, 26.67], [-0.0, 2.32, 6.85], [-10.07, 1.16, 7.42], [-0.0, 0.0, 9.51], [0.0, 2.33, 11.6], [-10.07, 1.16, 12.21], [0.0, 2.33, 13.99], [-10.07, 1.16, 14.61], [0.0, 0.0, 16.64], [0.0, 2.33, 18.68], [-10.07, 1.16, 19.3], [0.0, 2.33, 21.07], [-10.07, 1.17, 21.7], [-0.02, 0.03, 23.77], [-0.27, 2.35, 25.76], [-8.69, 0.6, 26.82], [-2.02, 5.81, 6.85], [-0.0, 4.65, 7.42], [-2.02, 3.49, 9.51], [-2.01, 5.81, 11.6], [0.0, 4.65, 12.21], [-2.01, 5.81, 13.99], [0.0, 4.65, 14.61], [-2.01, 3.49, 16.64], [-2.01, 5.81, 18.68], [0.0, 4.65, 19.3], [-2.01, 5.81, 21.07], [-12.07, 4.65, 21.7], [-2.06, 3.51, 23.72], [-1.97, 5.78, 25.86], [-11.98, 4.57, 26.22], [-2.63, 5.97, 38.99], [-11.57, 5.76, 38.91], [-0.98, 0.25, 39.14], [-11.62, 3.75, 38.92], [-11.77, 1.76, 38.48], [-2.45, 1.58, 38.36], [-1.13, 3.83, 37.48], [-4.12, 3.89, 37.35], [-2.59, 5.32, 37.09], [-4.14, 1.83, 37.11], [-4.16, 6.73, 36.85], [-1.07, 6.78, 36.81], [-2.6, 1.97, 35.65], [-11.67, 2.0, 35.61], [-1.12, 3.43, 35.39], [-11.66, 6.9, 35.32], [-11.66, 4.81, 35.09], [-2.61, 4.87, 35.04], [-1.1, 0.04, 33.9], [-4.12, 0.08, 33.87], [-2.59, 1.49, 33.59], [-4.15, 4.98, 33.6], [-4.12, 2.91, 33.32], [-1.1, 2.94, 33.3], [-2.57, 5.11, 32.18], [-11.66, 5.19, 32.12], [-1.13, 6.58, 31.78], [-11.66, 3.09, 31.86], [-11.65, 0.99, 31.54], [-2.6, 1.08, 31.51], [-1.1, 3.21, 30.4], [-4.15, 3.25, 30.39], [-2.6, 4.68, 30.14], [-4.13, 1.22, 29.99], [-4.16, 6.12, 29.92], [-1.2, 6.18, 29.7], [-2.54, 1.4, 28.6], [-11.73, 1.38, 28.76], [-1.04, 2.84, 28.23], [-11.67, 6.45, 28.19], [-11.72, 4.42, 28.27], [-2.76, 4.03, 28.21], [-8.68, 5.97, 38.99], [-5.52, 5.76, 38.91], [-7.02, 0.25, 39.14], [-5.58, 3.75, 38.92], [-5.72, 1.76, 38.48], [-8.5, 1.58, 38.36], [-7.18, 3.83, 37.48], [-10.17, 3.89, 37.35], [-8.63, 5.32, 37.09], [-10.18, 1.83, 37.11], [-10.2, 6.73, 36.85], [-7.11, 6.78, 36.81], [-8.64, 1.97, 35.65], [-5.63, 2.0, 35.61], [-7.16, 3.43, 35.39], [-5.61, 6.9, 35.32], [-5.62, 4.81, 35.09], [-8.65, 4.87, 35.04], [-7.14, 0.04, 33.9], [-10.16, 0.08, 33.87], [-8.64, 1.49, 33.59], [-10.19, 4.98, 33.6], [-10.16, 2.91, 33.32], [-7.14, 2.94, 33.3], [-8.62, 5.1, 32.18], [-5.62, 5.18, 32.15], [-7.16, 6.58, 31.8], [-5.63, 3.09, 31.86], [-5.59, 1.0, 31.57], [-8.63, 1.07, 31.53], [-7.16, 3.16, 30.39], [-10.18, 3.27, 30.39], [-8.64, 4.67, 30.18], [-10.13, 1.2, 30.08], [-10.22, 6.09, 29.8], [-7.21, 6.16, 29.74], [-8.64, 1.38, 28.63], [-5.65, 1.26, 28.54], [-7.06, 2.79, 28.17], [-5.57, 6.23, 28.36], [-5.54, 4.22, 28.32], [-8.56, 4.18, 28.2]], "largest_force_eV_per_A": 0.082}, "notes_on_the_results": {"warnings": ["The joined cell has rearranged, moving an atom of O in Pr₂O₂Se by 1.6 Å, and another search could end elsewhere."]}, "run_times": ["structure search with the learned potential PET-MAD and D3 (174 atoms): 539 s on 16 vCPUs (AMD EPYC).", "r²SCAN+rVV10 potentials and edges of a bulk crystal in our DFT code (5 atoms): 7 s on 16 vCPUs (AMD EPYC).", "HSE06 band edges of a bulk crystal in our DFT code (5 atoms): 22 s on 16 vCPUs (AMD EPYC).", "r²SCAN+rVV10 relaxation of a slab in our DFT code, 7 runs (84 to 174 atoms): 82 to 1,740 s each on 16 vCPUs (AMD EPYC, Intel Xeon).", "r²SCAN+rVV10 single point of a slab in our DFT code, 3 runs (174 atoms): 545 to 956 s each on 60 vCPUs (Intel Xeon).", "r²SCAN+rVV10 single point of a slab in our DFT code, 4 runs (84 to 90 atoms): 71 to 226 s each on 16 vCPUs (Intel Xeon)."]}